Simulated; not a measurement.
{"formula": "Zr20Ge13", "space_group": "P2/m", "property": "orbital make-up of the electronic states", "method": {"name": "r²SCAN, with Löwdin's projections of the states", "program": "our DFT code", "known_error": "In our tests on 61 crystals, our DFT code and VASP agreed within 0.05 eV on a centre and 1 point on a share nine times in ten, but another choice of orbitals often changes a share by 10 to 60% of itself, and typically moves a centre by 0.1 eV, or by 0.3 for an early metal's d and 0.7 for a metal's p."}, "notes": ["Our DFT code projects the states on free atoms' orbitals, made orthogonal by Löwdin's method, and our own script averages over energy, so counts and shares are approximate.", "A shell's centre is the mean energy of the middle 80% of its filled states, over all its element's atoms, and its marks are the means around their 10% and 90% points. Its count includes its share of the bonds, so a formally empty shell has one too.", "Energies are from the Fermi level, and states are counted down to −17 eV. A shell may have gaps between its marks, so its centre is a mean and needn't be a level. Weight in a distant band can pull a mark far out, and the centre too.", "Densities of states are of both spins, and are converged to about 5%, except beside narrow peaks and in dips. Those at the Fermi level are averaged over about 0.1 eV, so beside a steep edge they take in its tail.", "The rest of the states lies in shells that aren't named, such as most elements' outer s, or in no orbital, as between the atoms. Most metals' empty p shells aren't projected on, so their neighbours' counts and shares take in part of that weight."], "values": {"filled_shells": {"Zr 4d": {"electrons_per_atom": 3.1, "centre_eV": -1.85, "lower_mark_eV": -5.6, "upper_mark_eV": -0.4}, "Ge 4s": {"electrons_per_atom": 1.3, "centre_eV": -8.83, "lower_mark_eV": -9.7, "upper_mark_eV": -6.6}, "Ge 4p": {"electrons_per_atom": 3.0, "centre_eV": -2.74, "lower_mark_eV": -4.4, "upper_mark_eV": -1.3}}, "states_at_the_fermi_level_per_eV_per_atom": 0.46, "mean_states_per_eV_per_atom_in_ranges_from_the_fermi_level": {"−1.5 to 0 eV": 0.72, "−0.3 to 0 eV": 0.53, "0 to 0.3 eV": 0.42, "0 to 1.5 eV": 0.54}, "shares_at_the_fermi_level_percent": {"Zr 4d": 87, "Ge 4p": 7, "the rest": 5}, "states_at_the_fermi_level_per_eV_per_atom_of_its_element": {"Zr 4d": 0.66, "Ge 4s": 0.005, "Ge 4p": 0.086}}, "structure": {"cell": {"a": 5.674, "b": 14.08, "c": 8.142, "beta": 90.02}, "sites": [["Zr", "2i", 0, 0.3339, 0], ["Zr", "2j", 0.5, 0.3355, 0], ["Zr", "2k", 0, 0.1672, 0.5], ["Zr", "2l", 0.5, 0.1686, 0.5], ["Zr", "2m", 0.2628, 0, 0.7365], ["Zr", "2n", 0.2501, 0.5, 0.2441], ["Zr", "4o", 0.2504, 0.375, 0.6256], ["Zr", "4o", 0.2602, 0.1335, 0.1325], ["Ge", "1a", 0, 0, 0], ["Ge", "2m", 0.2482, 0, 0.3887], ["Ge", "2n", 0.2484, 0.5, 0.8864], ["Ge", "4o", 0.248, 0.197, 0.8043], ["Ge", "4o", 0.2498, 0.3087, 0.3076]], "relaxed_in": "r²SCAN", "starting_structure": "a guess, made by putting other elements into another crystal's structure, and relaxing or resizing it with learned potentials"}, "ground_state": {"method": "r²SCAN", "program": "our DFT code", "energy_above_hull_meV_per_atom": 12, "magnetic_order": "none"}, "notes_on_the_results": {"notes": ["Within 1.5 eV of the Fermi level the density of states, per eV and atom and averaged over about 0.1 eV, is highest (0.98) at −1.10 eV. Within 1.5 eV of the Fermi level it is lowest (0.41) at +0.20 eV."]}, "run_times": {"this_property": ["Our DFT code, r²SCAN single point with density of states (33 atoms, 90 k-points, 480-point k-mesh for the density of states): 4.8 min on 16 vCPUs (AMD EPYC)."]}}